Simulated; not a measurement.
{"property": "local vibrational modes of a defect", "host": "β-Ga₂O₃", "formula": "Ga2O3", "defect": "Ge on a site of Ga paired with N on a site of O", "symbol": "Ge_Ga–N_O", "charge": "0", "space_group_of_the_host": "C2/m", "series": ["Local modes of N on a site of O paired with another defect, in β-Ga₂O₃", "Local modes of Ge_Ga–N_O in β-Ga₂O₃, by charge", "Local modes of Ge_Ga–N_O(0) across hosts"], "method": "Every value is calculated by DFT, and not measured, in the plane-wave PAW program VASP 6.6.1, and is in the meta-GGA r²SCAN unless it's under another method's name. The cell has 80 sites, on the lattice of r²SCAN in our DFT code, with one mean-value k-point, a cutoff of 500 eV and the PAW files Ga_d_GW, Ge_d, N_GW_new and O_GW_new. Each run began with a rough one in PBEsol. The form and spin that it starts from were the lowest at this charge in HSE06, in a search of many sites, shapes and spins in our DFT code, on an earlier build, in which this charge is stable for some Fermi levels. That leaves out states whose carrier spreads into the host's bands. Such a search misses a lower form in about 4% of cases. r²SCAN relaxed that start, and moved the light atom (N#1) by ±0.02 Å along three axes. The other force constants began as the perfect supercell's in r²SCAN, with guessed springs for new bonds. Those that a local mode needs were then calculated, by further moves along it, until at least 95% of it lay along calculated moves. That analysis is by our own code. To compare methods, the screened hybrid HSE06 and the GGAs PBEsol and RPBE were each set to relax the defect in that cell, and to move it there along the highest of those modes, up to three (only the highest of a degenerate set), allowing for a small change in their shape. All keep that one lattice. Each method's own would change its values. There is no dispersion term, spin–orbit coupling, temperature or zero-point expansion of the lattice.", "lab_check": "For modes of heavier atoms, r²SCAN passed a check against 45 measured lines in semiconductors, with none in an oxide. It found no mode for one. Its harmonic values of the rest were 2.0% off on average and 9% at worst, and its changes between defects in one host were 8% off, with the right sign in 269 of the 270 that were over 3%. HSE06 was about 2% off, and PBEsol and RPBE 3 to 4% too low. Over both H and heavier atoms, 45 isotope shifts were 4.6% off. Most of the measured lines were read in abstracts, reviews and tables, and no mode in a gap of the host's bands was among them.", "known_error": "In 95 defects in oxides, nitrides and other crystals with wide gaps, a cell of about twice this size changed local modes by 0.5% on average and 2.6% at most, but for one that relaxed otherwise. A 2×2×2 k-mesh changed those of about 120 defects by 0.2% on average and 3% at most. Harder PAW files at 950 eV changed 115 defects' modes by 0.5% on average and 7% at most. Moving every atom changed three defects' by at most 0.2%. A mode near a band's edge can count as local in one cell and not in another, and one can be missed if it's weakly localised, above all in a gap, or if it lies mostly on a displaced neighbour. Under 1,000 cm⁻¹ HSE06's values, which come from its forces, are now and then rough. ", "definitions": "A local mode here lies outside the perfect crystal's phonon bands (over 1% above their top, or in a gap and 2.5% clear of them), and has at least 30% of its kinetic energy on the light atoms and their neighbours. The defect's other atoms may have modes of their own, which are given apart, and only where they were calculated and lie over 2% above the bands. The point group is that of the atoms within about 3 Å of the defect, to 0.05 Å. Modes that it makes degenerate are given as one, at their mean, since the cell's shape and its k-points can split them, and can lower the point group too. Wavenumbers are harmonic unless they're called anharmonic, and are for each element's commonest isotope. Whether a mode shows in infrared absorption or Raman scattering isn't calculated. A light atom's force constants and own wavenumbers are with every other atom held, along its three principal axes, and aren't lines of a spectrum. Its quartiles are those of the wavenumbers among which its kinetic energy along that axis is shared once all atoms move. Inside the host's bands these are rough, since they rest mostly on the perfect crystal's force constants, and are no sharp lines. A small v is a vacancy.", "structure_in_r²SCAN": {"shape": "One Ge lies on a 4-fold site of Ga, with 1 N at 1.79 Å and 3 O at 1.79 to 1.80 Å. One N lies on a 4-fold site of O, with 1 Ge at 1.79 Å and 3 Ga at 1.98 to 2.03 Å. Those two atoms are 1.79 Å apart.", "point_group": "Cs", "atoms_Å": {"N#1": "0.000 0.000 0.000", "Ge#2": "1.278 0.001 -1.249", "Ga#3": "-1.849 -0.001 -0.699", "Ga#4": "-0.161 1.479 1.365", "Ga#5": "-0.159 -1.484 1.370", "O#6": "-0.573 -0.003 2.591"}, "largest_force_left_eV/Å": 0.008}, "electrons_in_r²SCAN": {"net_spin_μB": 0, "least_gap_within_one_spin_at_the_k_point_eV": 3.77, "energies_of_other_net_spins_above_it_unrelaxed_eV": {"2 μB": 3.84}}, "top_of_the_host's_phonon_bands_in_r²SCAN": "809 cm⁻¹, from the force constants of a perfect cell of 170 sites. Those lack the long-range field of the longest longitudinal optical waves, which may lie higher, or in a gap. Without that field a gap among the optical bands can also close, and a mode in it then isn't listed.", "local_modes": [{"r²SCAN_wavenumber_cm⁻¹": 870, "degeneracy": 1, "lies": "8% above the host's phonon bands", "motion": "It mainly stretches Ge#2–N#1.", "shares_of_its_kinetic_energy": {"N#1": 0.8, "O#6": 0.06, "Ge#2": 0.05}, "moves_for_a_longest_of_1": {"N#1": "-0.74 0.00 0.67", "Ge#2": "0.08 0.00 -0.08", "O#6": "-0.01 0.00 -0.26"}, "changes_of_bonds_with_those_moves": {"N#1–Ge#2": 1.11, "N#1–Ga#3": -0.47, "N#1–Ga#4": -0.53, "N#1–Ga#5": -0.52}, "isotopes_in_r²SCAN": [{"change": "¹⁵N in place of ¹⁴N at N#1", "wavenumber_cm⁻¹": 848, "shift_cm⁻¹": -22.6}], "by_method_cm⁻¹": {"r²SCAN": 870, "HSE06": 873, "PBEsol": 841, "RPBE": 857}, "methods'_range_as_%_of_their_mean": 3.8}], "light_atoms_in_r²SCAN": [{"atom": "N#1", "neighbours_Å": {"Ge#2": 1.787, "Ga#3": 1.977, "Ga#4": 2.019, "Ga#5": 2.026}, "principal_axes": [{"axis": "-0.74 0.00 0.67", "force_constant_eV/Å²": 34.4, "own_wavenumber_cm⁻¹": 818, "quartiles_cm⁻¹": [870, 870, 870]}, {"axis": "0.67 0.03 0.74", "force_constant_eV/Å²": 17.3, "own_wavenumber_cm⁻¹": 579, "quartiles_cm⁻¹": [530, 580, 610]}, {"axis": "0.02 -1.00 0.03", "force_constant_eV/Å²": 14.6, "own_wavenumber_cm⁻¹": 533, "quartiles_cm⁻¹": [520, 540, 560]}]}], "bonds_by_method_Å": {"N#1–Ge#2": {"r²SCAN": 1.787, "HSE06": 1.786, "PBEsol": 1.794, "RPBE": 1.789}}, "host_crystal": {"primitive_cell_Å": ["0.0000 3.0398 0.0000", "-1.3888 0.0000 5.6410", "6.1283 -1.5199 0.0022"], "supercell_matrices": {"80 sites": [[-1, 1, -1], [2, 0, -1], [-3, -1, -1]]}}, "run_times": ["r²SCAN relaxation, force constants and local modes, in VASP, in the small cell (80 atoms): 1,481 s on 16 vCPUs (AMD EPYC).", "HSE06 relaxation and displacements, in VASP, in the small cell (80 atoms): 2,197 s on 32 vCPUs (AMD EPYC).", "PBEsol relaxation and displacements, in VASP, in the small cell (80 atoms): 426 s on 16 vCPUs (AMD EPYC).", "RPBE relaxation and displacements, in VASP, in the small cell (80 atoms): 311 s on 16 vCPUs (AMD EPYC).", "r²SCAN single point at another spin, in VASP, in the small cell (80 atoms): 232 s on 16 vCPUs (AMD EPYC)."]}